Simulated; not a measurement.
{"material": "P6₃/mmc MoSe₂(0001) on I-42d CuBS₂(110)", "family": "junctions of semiconductors and insulators", "design": {"substrate": "CuBS2", "film": "MoSe2", "fit": 1}, "method": "One abrupt interface between two stoichiometric slabs in vacuum, at 0 K, with the film strained to the substrate. Indices are on the axes of each space group's standard setting. Each crystal was relaxed beforehand in r²SCAN+rVV10 in VASP. The learned potential PET-MAD ranked its faces and endings, and with D3 chose the arrangement, and but for magnetic metals and some other magnets set the film's thinning and inner displacements and each slab's far face, which DFT holds as they are. r²SCAN+rVV10 in our DFT code (PAW, 480 eV, dipole correction) relaxed up to 6 Å on each side of the interface, and the same atoms of each slab alone, for up to three pairs of endings. The values are those of the pair with the highest work of separation less the cost of its two cuts, which is the potential's less what the bare slabs gain in DFT. Band edges are those of the unstrained bulk crystals in HSE06, plus any spin–orbit shift from r²SCAN in VASP, lined up by the atoms' potentials in each slab's middle, and followed to the interface along any field there.", "check_against_measurements": {"summary": "The valence offsets were compared with published measurements on 103 pairs, whatever face was measured, and the conduction offsets on 40, many of them derived from measured gaps. They were 0.91 and 0.93 eV off (root mean square). Half of the valence offsets were within 0.38 eV, but 19 missed by over 1 eV, and the worst by 3.9 eV. Sorted afterwards, those with a face that is said to be made neutral by a partly filled plane, or with a warning of a field, did no better than predicting no change, and those with a gap of over 6 eV were about 1.2 eV off. The work and the dipole are unchecked. About a fifth of the library was added after this comparison: most of its magnets, ordered alloys and semimetals, every crystal of over 24 atoms, and those with Pr, Nd or a noble gas.", "properties": {"valence offset": {"bar": "missed, with a mean error in a change of 0.92 eV, against a bar of 0.35 and 1.76 for predicting no change", "least_change_taken_as_resolved": "0.95 eV"}, "conduction offset": {"bar": "missed, with a mean error in a change of 0.70 eV, against a bar of 0.35 and 1.42 for predicting no change", "least_change_taken_as_resolved": "0.95 eV"}}}, "known_limit": "Our DFT code often warns that a k-mesh, which is shifted off Γ, lacks the crystal's symmetry. For 107 bulk crystals with that warning, the HSE06 gaps were within 0.1 eV of VASP's. Its effect on the slabs is untested.", "warnings": ["Nothing tests how far the two crystals would react in time, or whether this interface could be grown. Other faces, endings or oxygen contents can give very different values."], "substrate": {"formula": "CuBS2", "space_group": "I-42d", "lattice_lengths_A": [4.974, 4.974, 9.012], "face": "(110)", "cells_in_the_ending": 1, "outer_planes_before_relaxing": "CuBS, S at 0.4 Å, CuBS at 1.9 Å, S at 2.1 Å", "on_the_relaxed_bare_face": "each element's outermost atom lies at a depth of 0.0 Å for S, 0.8 Å for Cu and 1.0 Å for B", "hse06_gap_eV": 2.74, "r2scan_rvv10_gap_without_spin_orbit_coupling_eV": 1.91, "spin_orbit_coupling_included": true, "bare_ionisation_energy_eV": 6.03, "bare_electron_affinity_eV": 3.29}, "film": {"formula": "MoSe2", "space_group": "P6_3/mmc", "lattice_lengths_A": [3.31, 3.31, 13.126], "face": "(0001)", "cells_in_the_ending": 1, "outer_planes_before_relaxing": "Se, Mo at 1.7 Å", "on_the_relaxed_bare_face": "each element's outermost atom lies at a depth of 0.0 Å for Se and 1.7 Å for Mo", "note": "The lattice lengths are the unstrained crystal's, and the bare levels the strained film's.", "hse06_gap_eV": 1.4, "r2scan_rvv10_gap_without_spin_orbit_coupling_eV": 1.0, "spin_orbit_coupling_included": true, "bare_ionisation_energy_eV": 5.29, "bare_electron_affinity_eV": 3.89}, "fit": "7 cells of MoSe₂(0001) on 2 of CuBS₂(110), with [1-100] along [1-11], in 63.4 Å² and 172 atoms; the film is strained by −0.3% and −4.3% in the plane and +1.5% along its normal", "values": {"valence_offset_eV": 0.82, "conduction_offset_eV": -0.51, "work_of_separation_J_per_m2": 0.28, "shortest_distance_across_A": 3.31, "interface_dipole_eV": 0.08, "alignment": "straddling (type I), with the lower conduction edge in MoSe₂ and the higher valence edge in MoSe₂"}, "standard_errors": {}, "definitions": {"valence_offset_eV": "The film's valence edge less the substrate's.", "conduction_offset_eV": "The film's conduction edge less the substrate's.", "work_of_separation_J_per_m2": "The energy to part the interface into two relaxed slabs, with the film still strained.", "shortest_distance_across_A": "The shortest distance between an atom of the substrate and one of the film.", "interface_dipole_eV": "How far joining raises the film's levels against the substrate's, from where a common vacuum level puts them."}, "search": ["the learned potential PET-MAD, with D3's dispersion, relaxed 32 placings, and has a work of separation of 0.33 J/m² for this one", "CuBS₂ ends, before relaxing and in one cell of its face, in CuBS, S at 0.4 Å, CuBS at 1.9 Å, S at 2.1 Å", "MoSe₂ ends, before relaxing and in one cell of its face, in Se, Mo at 1.7 Å"], "other_endings": [], "bonding": "shortest distance across 3.31 Å (Se–S, the film's atom first); contacts within 1.17 times their covalent radii and 0.7 Å of both atoms' shortest: none", "structure": {"cell_A": [[5.716, 0.0, 0.0], [-2.775, 11.091, 0.0], [0.0, 0.0, 60.48]], "symbols": "S Cu B S S Cu B S S Cu B S S Cu B S S Cu B S S Cu B S S Cu B S S Cu B S S Cu B S S Cu B S S Cu B S S Cu B S S Cu B S S Cu B S S Cu B S S Cu B S S Cu B S S Cu B S S Cu B S S Cu B S S Cu B S S Cu B S Se Mo Se Se Mo Se Se Mo Se Se Mo Se Se Mo Se Se Mo Se Se Mo Se Se Mo Se Se Mo Se Se Mo Se Se Mo Se Se Mo Se Se Mo Se Se Mo Se Se Mo Se Se Mo Se Se Mo Se Se Mo Se Se Mo Se Se Mo Se Se Mo Se Se Mo Se Se Mo Se Se Mo Se Se Mo Se Se Mo Se Se Mo Se Se Mo Se", "substrate_atoms": 88, "positions_from_the_learned_potential_A": [[1.77, 0.6, 7.83], [2.41, 2.56, 8.62], [-2.36, 11.0, 8.76], [4.42, 3.59, 8.45], [4.9, 0.78, 9.85], [2.65, 0.03, 9.86], [-0.67, 2.72, 10.05], [1.16, 3.33, 10.27], [4.03, 3.3, 11.63], [2.94, 11.07, 11.83], [2.17, 2.78, 11.82], [2.09, 0.84, 11.98], [1.39, 3.61, 13.39], [5.02, 2.77, 13.57], [2.86, -0.0, 13.57], [4.71, 0.55, 13.76], [1.86, 0.55, 15.15], [2.16, 2.77, 15.33], [5.72, -0.0, 15.33], [4.25, 3.61, 15.52], [4.94, 0.84, 16.9], [1.47, 5.55, 17.09], [5.02, 2.77, 17.09], [1.16, 3.32, 17.28], [4.02, 3.32, 18.66], [5.72, -0.0, 18.85], [2.16, 2.77, 18.85], [2.08, 0.84, 19.03], [1.39, 3.61, 20.42], [5.02, 2.77, 20.61], [2.86, -0.0, 20.61], [4.71, 0.55, 20.79], [1.85, 0.54, 22.2], [2.18, 2.77, 22.36], [2.94, 11.09, 22.35], [4.26, 3.61, 22.55], [4.94, 0.84, 23.91], [1.39, 5.75, 24.3], [-0.65, 2.76, 24.13], [1.18, 3.4, 24.32], [4.06, 3.16, 25.73], [-2.55, 10.9, 25.6], [2.33, 2.41, 25.39], [2.0, 0.91, 26.3], [0.38, 6.14, 7.83], [1.02, 8.1, 8.62], [-0.97, 5.46, 8.76], [3.03, 9.14, 8.45], [3.51, 6.33, 9.85], [1.27, 5.57, 9.86], [-2.05, 8.27, 10.05], [-0.23, 8.87, 10.27], [2.64, 8.84, 11.63], [4.33, 5.52, 11.83], [0.78, 8.32, 11.82], [0.7, 6.39, 11.98], [0.0, 9.16, 13.39], [3.63, 8.32, 13.57], [1.47, 5.55, 13.57], [3.33, 6.09, 13.76], [0.47, 6.09, 15.15], [0.78, 8.32, 15.33], [4.33, 5.55, 15.33], [2.86, 9.16, 15.52], [3.56, 6.39, 16.9], [0.08, 11.09, 17.09], [3.63, 8.32, 17.09], [-0.23, 8.86, 17.28], [2.63, 8.86, 18.66], [4.33, 5.55, 18.85], [0.78, 8.32, 18.85], [0.7, 6.39, 19.03], [0.0, 9.16, 20.42], [3.63, 8.32, 20.61], [1.47, 5.55, 20.61], [3.33, 6.09, 20.79], [0.46, 6.09, 22.2], [0.79, 8.32, 22.36], [4.32, 5.54, 22.35], [2.88, 9.16, 22.56], [3.54, 6.39, 23.9], [2.78, 0.2, 24.29], [-2.03, 8.31, 24.13], [-0.2, 8.94, 24.33], [2.68, 8.7, 25.73], [-1.18, 5.35, 25.58], [0.95, 7.94, 25.4], [0.59, 6.45, 26.3], [1.11, 1.14, 52.65], [-0.71, 10.64, 50.97], [1.11, 1.14, 49.3], [-0.73, 10.65, 45.99], [1.09, 1.14, 44.31], [-0.73, 10.65, 42.63], [1.1, 1.14, 39.33], [-0.72, 10.65, 37.65], [1.1, 1.14, 35.97], [-0.72, 10.66, 32.66], [1.1, 1.15, 30.97], [-0.72, 10.63, 29.32], [1.14, 4.31, 52.65], [2.09, 2.72, 50.97], [1.13, 4.3, 49.3], [2.07, 2.72, 45.99], [1.11, 4.31, 44.31], [2.07, 2.73, 42.63], [1.13, 4.31, 39.33], [2.08, 2.73, 37.65], [1.13, 4.31, 35.97], [2.09, 2.73, 32.65], [1.13, 4.32, 30.99], [2.08, 2.74, 29.3], [3.98, 2.72, 52.65], [4.94, 1.13, 50.97], [3.98, 2.72, 49.3], [4.92, 1.14, 45.99], [3.96, 2.73, 44.31], [4.91, 1.14, 42.63], [3.97, 2.73, 39.33], [4.93, 1.14, 37.65], [3.97, 2.73, 35.97], [4.93, 1.15, 32.65], [3.98, 2.73, 30.97], [4.93, 1.14, 29.29], [1.16, 7.47, 52.65], [2.11, 5.89, 50.97], [1.16, 7.47, 49.3], [2.09, 5.89, 45.99], [1.14, 7.48, 44.31], [2.09, 5.89, 42.63], [1.15, 7.48, 39.33], [2.1, 5.89, 37.65], [1.15, 7.48, 35.97], [2.11, 5.9, 32.67], [1.15, 7.49, 31.0], [2.12, 5.9, 29.32], [4.01, 5.89, 52.65], [-0.76, 4.3, 50.97], [4.0, 5.89, 49.3], [-0.78, 4.31, 45.99], [3.98, 5.9, 44.31], [-0.78, 4.31, 42.63], [4.0, 5.9, 39.33], [-0.77, 4.31, 37.65], [4.0, 5.9, 35.97], [-0.76, 4.31, 32.66], [4.0, 5.9, 31.0], [-0.76, 4.33, 29.3], [1.18, 10.64, 52.65], [2.14, 9.05, 50.97], [1.18, 10.64, 49.3], [2.12, 9.06, 45.99], [1.16, 10.65, 44.31], [2.12, 9.06, 42.63], [1.17, 10.65, 39.33], [2.13, 9.06, 37.65], [1.17, 10.65, 35.97], [2.12, 9.07, 32.67], [1.18, 10.66, 30.99], [2.13, 9.07, 29.31], [-1.69, 9.06, 52.65], [-0.73, 7.47, 50.97], [-1.69, 9.06, 49.3], [-0.75, 7.48, 45.99], [-1.71, 9.07, 44.31], [-0.75, 7.48, 42.63], [-1.7, 9.07, 39.33], [-0.74, 7.48, 37.65], [-1.7, 9.07, 35.97], [-0.74, 7.49, 32.67], [-1.7, 9.07, 31.0], [-0.74, 7.49, 29.32]], "relaxed_positions_A": [[1.77, 0.6, 7.83], [2.41, 2.56, 8.62], [-2.36, 11.0, 8.76], [4.42, 3.59, 8.45], [4.9, 0.78, 9.85], [2.65, 0.03, 9.86], [-0.67, 2.72, 10.05], [1.16, 3.33, 10.27], [4.03, 3.3, 11.63], [2.94, 11.07, 11.83], [2.17, 2.78, 11.82], [2.09, 0.84, 11.98], [1.39, 3.61, 13.39], [5.02, 2.77, 13.57], [2.86, 0.0, 13.57], [4.71, 0.55, 13.76], [1.86, 0.55, 15.15], [2.16, 2.77, 15.33], [5.72, 0.0, 15.33], [4.25, 3.61, 15.52], [4.94, 0.84, 16.9], [1.47, 5.55, 17.09], [5.02, 2.77, 17.09], [1.16, 3.32, 17.28], [4.02, 3.32, 18.66], [5.72, 0.0, 18.85], [2.16, 2.77, 18.85], [2.08, 0.84, 19.03], [1.39, 3.61, 20.42], [5.02, 2.77, 20.61], [2.86, 0.0, 20.61], [4.71, 0.55, 20.79], [1.86, 0.54, 22.2], [2.17, 2.78, 22.36], [2.93, 11.08, 22.36], [4.26, 3.6, 22.55], [4.94, 0.84, 23.92], [1.39, 5.74, 24.34], [-0.65, 2.77, 24.12], [1.19, 3.4, 24.32], [4.07, 3.15, 25.72], [-2.56, 10.9, 25.63], [2.35, 2.38, 25.38], [2.0, 0.91, 26.32], [0.38, 6.14, 7.83], [1.02, 8.1, 8.62], [-0.97, 5.46, 8.76], [3.03, 9.14, 8.45], [3.51, 6.33, 9.85], [1.27, 5.57, 9.86], [-2.05, 8.27, 10.05], [-0.23, 8.87, 10.27], [2.64, 8.84, 11.63], [4.33, 5.52, 11.83], [0.78, 8.32, 11.82], [0.7, 6.39, 11.98], [0.0, 9.16, 13.39], [3.63, 8.32, 13.57], [1.47, 5.55, 13.57], [3.33, 6.09, 13.76], [0.47, 6.09, 15.15], [0.78, 8.32, 15.33], [4.33, 5.55, 15.33], [2.86, 9.16, 15.52], [3.56, 6.39, 16.9], [0.08, 11.09, 17.09], [3.63, 8.32, 17.09], [-0.23, 8.86, 17.28], [2.63, 8.86, 18.66], [4.33, 5.55, 18.85], [0.78, 8.32, 18.85], [0.7, 6.39, 19.03], [0.0, 9.16, 20.42], [3.63, 8.32, 20.61], [1.47, 5.55, 20.61], [3.33, 6.09, 20.79], [0.47, 6.09, 22.2], [0.79, 8.32, 22.36], [4.32, 5.53, 22.36], [2.87, 9.15, 22.54], [3.55, 6.38, 23.91], [2.78, 0.19, 24.33], [-2.03, 8.32, 24.12], [-0.19, 8.94, 24.32], [2.69, 8.69, 25.72], [-1.19, 5.36, 25.62], [0.96, 7.92, 25.39], [0.6, 6.45, 26.33], [1.11, 1.16, 52.59], [-0.71, 10.66, 50.91], [1.11, 1.16, 49.23], [-0.73, 10.67, 45.93], [1.09, 1.16, 44.25], [-0.73, 10.67, 42.56], [1.1, 1.17, 39.27], [-0.72, 10.67, 37.59], [1.1, 1.16, 35.9], [-0.71, 10.66, 32.69], [1.11, 1.15, 30.99], [-0.72, 10.62, 29.33], [1.14, 4.33, 52.59], [2.09, 2.74, 50.91], [1.13, 4.33, 49.23], [2.07, 2.74, 45.93], [1.11, 4.33, 44.25], [2.07, 2.75, 42.56], [1.13, 4.33, 39.27], [2.08, 2.75, 37.59], [1.13, 4.33, 35.9], [2.09, 2.72, 32.68], [1.14, 4.32, 31.01], [2.09, 2.74, 29.31], [3.98, 2.74, 52.59], [4.94, 1.15, 50.91], [3.98, 2.74, 49.23], [4.92, 1.16, 45.93], [3.96, 2.75, 44.25], [4.92, 1.16, 42.56], [3.97, 2.75, 39.27], [4.93, 1.16, 37.59], [3.97, 2.75, 35.9], [4.94, 1.15, 32.67], [3.98, 2.73, 30.99], [4.93, 1.14, 29.3], [1.16, 7.5, 52.59], [2.11, 5.91, 50.91], [1.16, 7.49, 49.23], [2.09, 5.91, 45.93], [1.14, 7.5, 44.25], [2.09, 5.91, 42.56], [1.15, 7.5, 39.27], [2.1, 5.91, 37.59], [1.15, 7.5, 35.9], [2.11, 5.89, 32.7], [1.16, 7.48, 31.01], [2.13, 5.9, 29.34], [4.01, 5.91, 52.59], [-0.76, 4.32, 50.91], [4.0, 5.91, 49.23], [-0.78, 4.33, 45.93], [3.98, 5.92, 44.25], [-0.78, 4.33, 42.56], [4.0, 5.92, 39.27], [-0.77, 4.33, 37.59], [4.0, 5.92, 35.9], [-0.76, 4.3, 32.69], [4.01, 5.9, 31.02], [-0.75, 4.32, 29.32], [1.18, 10.66, 52.59], [2.14, 9.08, 50.91], [1.18, 10.66, 49.23], [2.12, 9.08, 45.93], [1.16, 10.67, 44.25], [2.12, 9.08, 42.56], [1.17, 10.67, 39.27], [2.13, 9.08, 37.59], [1.17, 10.67, 35.9], [2.13, 9.07, 32.7], [1.18, 10.65, 31.0], [2.13, 9.06, 29.33], [-1.69, 9.08, 52.59], [-0.73, 7.49, 50.91], [-1.69, 9.08, 49.23], [-0.75, 7.5, 45.93], [-1.71, 9.09, 44.25], [-0.75, 7.5, 42.56], [-1.7, 9.09, 39.27], [-0.74, 7.5, 37.59], [-1.7, 9.09, 35.9], [-0.73, 7.48, 32.7], [-1.7, 9.06, 31.02], [-0.74, 7.48, 29.34]], "largest_force_eV_per_A": 0.023}, "run_times": ["structure search with the learned potential PET-MAD and D3 (172 atoms): 354 s on 16 vCPUs (AMD EPYC).", "r²SCAN+rVV10 potentials and edges of a bulk crystal in our DFT code, 2 runs (6 to 8 atoms): 5 s each on 16 vCPUs (AMD EPYC).", "HSE06 band edges of a bulk crystal in our DFT code, 2 runs (6 to 8 atoms): 9 s each on 16 vCPUs (AMD EPYC).", "r²SCAN+rVV10 relaxation of a slab in our DFT code, 3 runs (84 to 172 atoms): 80 to 442 s each on 16 vCPUs (AMD EPYC).", "r²SCAN+rVV10 single point of a slab in our DFT code, 3 runs (84 to 172 atoms): 44 to 283 s each on 16 vCPUs (AMD EPYC)."]}